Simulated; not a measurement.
{"series": "Diffusion of Ru in place of Co, with one Co vacancy, along grain boundaries of CoSi2 (fluorite)", "what_changes": "the boundary", "about": "These values are gathered from the members' own records, and the series may have further members that aren't given here. A pair of members is compared in the methods that have both. The methods disagree on it if two put it in opposite orders, each by more than any stated margin, and it's otherwise too close to tell if one is within that margin. Signs are counted likewise. A percentage is null where the mean size is within the margin. Agreement between methods doesn't show that they're right.", "quantities": [{"quantity": "migration barrier in the easiest direction, in eV", "methods_and_checks": ["r²SCAN forms and saddles in the DFT code, from a learned potential's search, with the other methods as single points on those structures, scaled to their own lattices. They're at 0 K, with one defect in a small periodic cell. Each migration barrier counts from the lowest state in its own cell, so a boundary that binds the mover can have a higher one than the crystal and still carry more. A migration barrier leaves out the cost of forming the defect. Antisites weren't sought beside a guest, while one of the host's own defects stands for any small group that was found with that atom less or more. Too few measurements could be compared to pass or fail our migration barriers in conducting compounds. The mean error of r²SCAN was 1.56 eV for 3 loosely measured activation energies of guests in films of TiN (205% of their size, with all of ours too high). Such measurements disagree widely, and a film may have open gaps between its grains. "], "members": [{"member": "Σ11 (113)[1-10] symmetric tilt boundary", "note": "For Ru in place of Co, with one Co vacancy, at the boundary: its route along [1-10] passes a form with an atom on another element's site, and such routes weren't sought systematically. At the boundary a lone Co vacancy's lowest route passes through antisites in r²SCAN. Those weren't sought systematically beside the guest, so the guest's barrier may be too high, and its values don't compare with that vacancy's.", "r²SCAN": 3.64, "PBEsol": 3.51, "RPBE": 3.17}, {"member": "Σ5 (310)[001] symmetric tilt boundary", "note": "At the boundary its lowest form is Si on Co and an empty site of Si, which in r²SCAN is 0.07 eV under the lowest listed one with no antisite. For Ru in place of Co, with one Co vacancy, at the boundary: its lowest form has an atom on another element's site, and might come apart. Such forms weren't sought systematically, so other cells may have one that was missed. In r²SCAN, at the relaxations' settings, it lies 0.07 eV under the lowest relaxed form with none, from which its barriers would be that much lower. The relaxed hops of its routes don't pass that form, so its barriers assume equilibrium between the forms, and leaving it may take more. For Ru in place of Co, with one Co vacancy, at the boundary: its route along [1-30] passes a form with an atom on another element's site, and such routes weren't sought systematically. At the boundary a lone Co vacancy's lowest form has antisites in r²SCAN. Those weren't sought systematically beside the guest, so the pair may be only metastable, and its values don't compare with that vacancy's.", "r²SCAN": 3.54, "PBEsol": 2.92, "RPBE": 2.81}], "agreement": {"margin": 0.05, "all methods": {"on_each_member's_sign": {"agree": 2, "disagree": 0}, "on_each_pair's_order": {"agree": 1, "disagree": 0}}, "PBEsol against r²SCAN": {"on_each_member's_sign": {"agree": 2, "disagree": 0}, "on_each_pair's_order": {"agree": 1, "disagree": 0}, "mean_difference": -0.375, "mean_absolute_difference_as_percent_of_the_mean_size": 10.4, "mean_absolute_difference_in_changes_between_members_as_percent_of_their_mean_size": 490.0}, "RPBE against r²SCAN": {"on_each_member's_sign": {"agree": 2, "disagree": 0}, "on_each_pair's_order": {"agree": 1, "disagree": 0}, "mean_difference": -0.6, "mean_absolute_difference_as_percent_of_the_mean_size": 16.7, "mean_absolute_difference_in_changes_between_members_as_percent_of_their_mean_size": 260.0}}}, {"quantity": "segregation energy of the lowest state, in eV (negative where it's bound)", "methods_and_checks": ["r²SCAN forms and saddles in the DFT code, from a learned potential's search, with the other methods as single points on those structures, scaled to their own lattices. They're at 0 K, with one defect in a small periodic cell. Each migration barrier counts from the lowest state in its own cell, so a boundary that binds the mover can have a higher one than the crystal and still carry more. A migration barrier leaves out the cost of forming the defect. Antisites weren't sought beside a guest, while one of the host's own defects stands for any small group that was found with that atom less or more. Too few measurements could be compared to pass or fail our migration barriers in conducting compounds. The mean error of r²SCAN was 1.56 eV for 3 loosely measured activation energies of guests in films of TiN (205% of their size, with all of ours too high). Such measurements disagree widely, and a film may have open gaps between its grains. "], "members": [{"member": "Σ11 (113)[1-10] symmetric tilt boundary", "note": "For Ru in place of Co, with one Co vacancy, at the boundary: its route along [1-10] passes a form with an atom on another element's site, and such routes weren't sought systematically. At the boundary a lone Co vacancy's lowest route passes through antisites in r²SCAN. Those weren't sought systematically beside the guest, so the guest's barrier may be too high, and its values don't compare with that vacancy's.", "r²SCAN": -3.09, "PBEsol": -2.77, "RPBE": -2.59}, {"member": "Σ5 (310)[001] symmetric tilt boundary", "note": "At the boundary its lowest form is Si on Co and an empty site of Si, which in r²SCAN is 0.07 eV under the lowest listed one with no antisite. For Ru in place of Co, with one Co vacancy, at the boundary: its lowest form has an atom on another element's site, and might come apart. Such forms weren't sought systematically, so other cells may have one that was missed. In r²SCAN, at the relaxations' settings, it lies 0.07 eV under the lowest relaxed form with none, from which its barriers would be that much lower. The relaxed hops of its routes don't pass that form, so its barriers assume equilibrium between the forms, and leaving it may take more. For Ru in place of Co, with one Co vacancy, at the boundary: its route along [1-30] passes a form with an atom on another element's site, and such routes weren't sought systematically. At the boundary a lone Co vacancy's lowest form has antisites in r²SCAN. Those weren't sought systematically beside the guest, so the pair may be only metastable, and its values don't compare with that vacancy's.", "r²SCAN": -2.32, "PBEsol": -2.02, "RPBE": -1.77}], "agreement": {"margin": 0.05, "all methods": {"on_each_member's_sign": {"agree": 2, "disagree": 0}, "on_each_pair's_order": {"agree": 1, "disagree": 0}}, "PBEsol against r²SCAN": {"on_each_member's_sign": {"agree": 2, "disagree": 0}, "on_each_pair's_order": {"agree": 1, "disagree": 0}, "mean_difference": 0.31, "mean_absolute_difference_as_percent_of_the_mean_size": 11.5, "mean_absolute_difference_in_changes_between_members_as_percent_of_their_mean_size": 2.6}, "RPBE against r²SCAN": {"on_each_member's_sign": {"agree": 2, "disagree": 0}, "on_each_pair's_order": {"agree": 1, "disagree": 0}, "mean_difference": 0.525, "mean_absolute_difference_as_percent_of_the_mean_size": 19.4, "mean_absolute_difference_in_changes_between_members_as_percent_of_their_mean_size": 6.5}}}, {"quantity": "migration barrier in the easiest direction less the perfect crystal's, in eV", "methods_and_checks": ["r²SCAN forms and saddles in the DFT code, from a learned potential's search, with the other methods as single points on those structures, scaled to their own lattices. They're at 0 K, with one defect in a small periodic cell. Each migration barrier counts from the lowest state in its own cell, so a boundary that binds the mover can have a higher one than the crystal and still carry more. A migration barrier leaves out the cost of forming the defect. Antisites weren't sought beside a guest, while one of the host's own defects stands for any small group that was found with that atom less or more. Too few measurements could be compared to pass or fail our migration barriers in conducting compounds. The mean error of r²SCAN was 1.56 eV for 3 loosely measured activation energies of guests in films of TiN (205% of their size, with all of ours too high). Such measurements disagree widely, and a film may have open gaps between its grains. "], "members": [{"member": "Σ11 (113)[1-10] symmetric tilt boundary", "note": "For Ru in place of Co, with one Co vacancy, at the boundary: its route along [1-10] passes a form with an atom on another element's site, and such routes weren't sought systematically. At the boundary a lone Co vacancy's lowest route passes through antisites in r²SCAN. Those weren't sought systematically beside the guest, so the guest's barrier may be too high, and its values don't compare with that vacancy's.", "r²SCAN": 1.26, "PBEsol": 1.2, "RPBE": 1.0}, {"member": "Σ5 (310)[001] symmetric tilt boundary", "note": "At the boundary its lowest form is Si on Co and an empty site of Si, which in r²SCAN is 0.07 eV under the lowest listed one with no antisite. For Ru in place of Co, with one Co vacancy, at the boundary: its lowest form has an atom on another element's site, and might come apart. Such forms weren't sought systematically, so other cells may have one that was missed. In r²SCAN, at the relaxations' settings, it lies 0.07 eV under the lowest relaxed form with none, from which its barriers would be that much lower. The relaxed hops of its routes don't pass that form, so its barriers assume equilibrium between the forms, and leaving it may take more. For Ru in place of Co, with one Co vacancy, at the boundary: its route along [1-30] passes a form with an atom on another element's site, and such routes weren't sought systematically. At the boundary a lone Co vacancy's lowest form has antisites in r²SCAN. Those weren't sought systematically beside the guest, so the pair may be only metastable, and its values don't compare with that vacancy's.", "r²SCAN": 1.16, "PBEsol": 0.61, "RPBE": 0.64}], "agreement": {"margin": 0.05, "all methods": {"on_each_member's_sign": {"agree": 2, "disagree": 0}, "on_each_pair's_order": {"agree": 1, "disagree": 0}}, "PBEsol against r²SCAN": {"on_each_member's_sign": {"agree": 2, "disagree": 0}, "on_each_pair's_order": {"agree": 1, "disagree": 0}, "mean_difference": -0.305, "mean_absolute_difference_as_percent_of_the_mean_size": 25.2, "mean_absolute_difference_in_changes_between_members_as_percent_of_their_mean_size": 490.0}, "RPBE against r²SCAN": {"on_each_member's_sign": {"agree": 2, "disagree": 0}, "on_each_pair's_order": {"agree": 1, "disagree": 0}, "mean_difference": -0.39, "mean_absolute_difference_as_percent_of_the_mean_size": 32.2, "mean_absolute_difference_in_changes_between_members_as_percent_of_their_mean_size": 260.0}}}, {"quantity": "activation energy of that mover's dilute flux in the easiest direction less the perfect crystal's, in eV (with the segregation energy counted)", "methods_and_checks": ["r²SCAN forms and saddles in the DFT code, from a learned potential's search, with the other methods as single points on those structures, scaled to their own lattices. They're at 0 K, with one defect in a small periodic cell. Each migration barrier counts from the lowest state in its own cell, so a boundary that binds the mover can have a higher one than the crystal and still carry more. A migration barrier leaves out the cost of forming the defect. Antisites weren't sought beside a guest, while one of the host's own defects stands for any small group that was found with that atom less or more. Too few measurements could be compared to pass or fail our migration barriers in conducting compounds. The mean error of r²SCAN was 1.56 eV for 3 loosely measured activation energies of guests in films of TiN (205% of their size, with all of ours too high). Such measurements disagree widely, and a film may have open gaps between its grains. "], "members": [{"member": "Σ11 (113)[1-10] symmetric tilt boundary", "note": "For Ru in place of Co, with one Co vacancy, at the boundary: its route along [1-10] passes a form with an atom on another element's site, and such routes weren't sought systematically. At the boundary a lone Co vacancy's lowest route passes through antisites in r²SCAN. Those weren't sought systematically beside the guest, so the guest's barrier may be too high, and its values don't compare with that vacancy's.", "r²SCAN": -1.84, "PBEsol": -1.57, "RPBE": -1.59}, {"member": "Σ5 (310)[001] symmetric tilt boundary", "note": "At the boundary its lowest form is Si on Co and an empty site of Si, which in r²SCAN is 0.07 eV under the lowest listed one with no antisite. For Ru in place of Co, with one Co vacancy, at the boundary: its lowest form has an atom on another element's site, and might come apart. Such forms weren't sought systematically, so other cells may have one that was missed. In r²SCAN, at the relaxations' settings, it lies 0.07 eV under the lowest relaxed form with none, from which its barriers would be that much lower. The relaxed hops of its routes don't pass that form, so its barriers assume equilibrium between the forms, and leaving it may take more. For Ru in place of Co, with one Co vacancy, at the boundary: its route along [1-30] passes a form with an atom on another element's site, and such routes weren't sought systematically. At the boundary a lone Co vacancy's lowest form has antisites in r²SCAN. Those weren't sought systematically beside the guest, so the pair may be only metastable, and its values don't compare with that vacancy's.", "r²SCAN": -1.17, "PBEsol": -1.41, "RPBE": -1.13}], "agreement": {"margin": 0.05, "all methods": {"on_each_member's_sign": {"agree": 2, "disagree": 0}, "on_each_pair's_order": {"agree": 1, "disagree": 0}}, "PBEsol against r²SCAN": {"on_each_member's_sign": {"agree": 2, "disagree": 0}, "on_each_pair's_order": {"agree": 1, "disagree": 0}, "mean_difference": 0.015, "mean_absolute_difference_as_percent_of_the_mean_size": 16.9, "mean_absolute_difference_in_changes_between_members_as_percent_of_their_mean_size": 76.1}, "RPBE against r²SCAN": {"on_each_member's_sign": {"agree": 2, "disagree": 0}, "on_each_pair's_order": {"agree": 1, "disagree": 0}, "mean_difference": 0.145, "mean_absolute_difference_as_percent_of_the_mean_size": 9.6, "mean_absolute_difference_in_changes_between_members_as_percent_of_their_mean_size": 31.3}}}]}